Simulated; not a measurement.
{"formula": "TiTa2S4", "space_group": "C2/m", "property": "magnetic ground state among collinear orders", "method": {"name": "r²SCAN", "program": "dft", "known_error": "On metals with no moment on V to Ni or in an f shell in our tests, it told rightly whether a magnet has a net moment or is an antiferromagnet in 4 of 7, gave moments to 7 of 18 that have no magnetic order, and made weak magnets' moments several times too large. Its competing phases and elements may have used any of our builds. Put on one zero, their energies agreed within 0.13 meV per atom in nine of ten, but about one magnetic run in fifty ended in another state."}, "notes": ["The moments are spins alone, and a site's is that within a sphere whose radius is about 0.4 of its atom's shortest bond.", "The values with spin–orbit coupling rest on a further run, with no atom moved and the spins started along c. All the others leave it out.", "Without a U, r²SCAN can turn an insulating sulfide or selenide with moments into a metal, as r²SCAN did GaV₄S₈ in our tests, though most such metals had no gap in HSE06 either.", "r²SCAN can give a metal moments that are too large, or that the real one lacks, and can choose the wrong order."], "caution": "Some of these results are doubtful; see the notes after them.", "values": {"magnetic_order": "antiferromagnetic", "kind_of_order_is_decided_in_this_method": false, "net_moment_μB_per_formula_unit": 0.0, "site_moments_μB": {"Ti": [0.89, -0.89]}, "with_spin_orbit": {"sizes_of_spin_moments_μB": {"Ti": 0.89}}, "without_it_on_the_same_k_points": {"sizes_of_spin_moments_μB": {"Ti": 0.89}}, "list_of_orders": [{"order": "parallel spins", "energy_meV_per_magnetic_atom": 0}, {"order": "spins opposed in none of the Ti–Ti pairs at 3.34 Å, all at 6.02 Å and all at 6.88 Å", "energy_meV_per_magnetic_atom": 3.6}, {"order": "spins opposed in none of the Ti–Ti pairs at 3.34 Å, half at 6.02 Å and half at 6.88 Å", "energy_meV_per_magnetic_atom": 14.5}, {"order": "the ground state's order (spins opposed in half of the Ti–Ti pairs at 3.34 Å, none at 6.02 Å and 5/8 at 6.88 Å)", "energy_meV_per_magnetic_atom": 14.6}, {"order": "spins opposed in all of the Ti–Ti pairs at 3.34 Å, all at 6.02 Å and 1/4 at 6.88 Å", "energy_meV_per_magnetic_atom": 44}]}, "structure": {"cell": {"a": 13.35, "b": 3.343, "c": 6.029, "beta": 114.57}, "sites": [["Ti", "2a", 0, 0, 0], ["Ta", "4i", 0.2581, 0, 0.316], ["S", "4i", 0.1059, 0, 0.4451], ["S", "4i", 0.361, 0, 0.0203]], "relaxed_in": "r²SCAN", "starting_structure": "a guess, made by putting other elements into a known structure and scaling its cell"}, "ground_state": {"method": "r²SCAN", "program": "dft", "energy_above_hull_meV_per_atom": 73}, "notes_on_the_results": {"notes": ["By their coarse meshes of k-points, the list's energies can be several meV off.", "The magnetic order is undecided, since the lowest states are too close to rank with confidence. One of them has a net moment of 1.2 μB per formula unit, and the values are for another. Spins are opposed in half of the Ti–Ti pairs at 3.34 Å.", "This is the lowest state found from ten collinear starts. The list's distances and energies, per Ti, are from rougher runs with fewer k-points, on the structure relaxed from parallel spins. With the two compared states relaxed and with the full k-points, this state lies 3.7 meV per Ti below parallel spins. The list leaves out further states, from +15.2 up.", "In its magnetic order, a distortion shifts atoms by up to 0.09 Å, which is averaged out in the structure that is given. Before that averaging, Ti has 6 S at 2.46 to 2.58 Å."]}}